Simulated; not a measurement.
{"formula": "Fr5NaBr6", "space_group": "C2/m", "property": "Bader charges", "method": {"name": "r²SCAN+rVV10, with Bader's analysis of the density", "program": "our DFT code", "known_error": "In our tests on over 100 crystals, our DFT code's and VASP's mean charges of an element differed by 0.01 e in the median, and by about 0.3 e at most, in perchlorates, where our DFT code's match a calculation with all the electrons."}, "notes": ["A Bader charge is not an oxidation state: in a salt it's usually smaller, and in an alloy it also counts how the atoms share the space.", "Our own script averages the atoms' charges, and gives any maximum of the density on a bond between two like atoms of a non-metal or metalloid to those atoms.", "The values leave out spin–orbit coupling.", "The remaining notes are on the crystal's structure and ground state.", "Nearly all the compounds of Fr from which the hull is built are copies of like elements' compounds, so a missing competing phase is likelier than usual.", "The gap of a halide in r²SCAN+rVV10 is typically 25 to 35% too narrow, by our tests.", "With spin–orbit coupling a gap in r²SCAN+rVV10 is usually too narrow, so it needn't be nearer the real one than the gap without."], "structure": {"cell": {"a": 8.812, "b": 15.041, "c": 8.67, "beta": 109.62}, "sites": [["Fr", "2a", 0, 0, 0], ["Fr", "4g", 0, 0.3205, 0], ["Fr", "4h", 0, 0.1625, 0.5], ["Na", "2d", 0, 0.5, 0.5], ["Br", "4i", 0.2842, 0, 0.7424], ["Br", "8j", 0.2183, 0.3531, 0.7211]], "relaxed_in": "r²SCAN+rVV10", "starting_structure": "a guess, made by putting other elements into another crystal's structure, with its cell estimated from like compounds, by learned potentials and a fit to DFT's volumes"}, "values": {"mean_charges_e": {"Fr": 0.84, "Na": 0.9, "Br": -0.85}, "mean_basin_volumes_Å3": {"Fr": 45.6, "Na": 11.3, "Br": 47.9}}, "ground_state": {"method": "r²SCAN+rVV10", "program": "our DFT code", "energy_above_hull_meV_per_atom": 84, "magnetic_order": "none"}, "notes_on_the_results": {"notes": ["The basins leave out 3% of the cell, where the density is under 0.001 electrons per bohr³."]}, "run_times": {"this_property": ["Our DFT code, r²SCAN+rVV10 single point with Bader charges (12 atoms, 80 k-points): 22 s on 16 vCPUs (Intel Xeon)."]}}